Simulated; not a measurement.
{"property": "how strain changes a point defect's energies", "host": "wurtzite ZnO", "formula": "ZnO", "defect": "Na on a site of Zn paired with an interstitial H", "symbol": "Na_Zn–H_i", "method": "Plane-wave PAW DFT, in a supercell of 140 sites with one k-point away from Γ, Gaussian smearing of 0.01 eV and no symmetry, at 0 K and without vibrations, dispersion or spin–orbit coupling. Each charge starts from its own lowest site, structure and spin, which a search of many sites, rebonded shapes and random moves had found in r²SCAN and HSE06, without strain and with an older build. HSE06 relaxed the atoms to 0.005 eV/Å without strain, and to 0.01 at each strain of the series. DD-r²SCAN and r²SCAN each moved the atoms again, without strain. Each method has its own lattice and elastic constants, and its cutoff's middle is 510 eV in HSE06, 570 eV in DD-r²SCAN and 570 eV in r²SCAN. DD-r²SCAN is a dielectric-dependent global hybrid on r²SCAN, whose 23.1% of exact exchange is the inverse of r²SCAN's optical permittivity. Each relaxed cell was searched for lower electronic states. A strained one starts from the unstrained structure and magnetic order, so another form may come lower under strain. Dipoles come from the stress less the perfect supercell's, averaged over the defect's own symmetry.", "known_error": "Against measurements, and as a share of their mean size, HSE06 missed the volumes of 12 dopants in Si, Ge, GaAs and diamond by 20% on average, the pressure shifts of 16 levels in Si, Ge, GaAs and InP by 19%, and the traceless dipoles of 6 defects in Si and diamond by 26%, with every clear sign right. Most of those levels' shifts are largely the band's own. No other host was checked, and so no oxide or nitride.", "definitions": "Strain and stress are positive in tension. The conventional cell's a lies along x and its b in the plane of x and y, and tensors are listed as xx, yy, zz, yz, xz and xy. The elastic dipole is minus the formation energy's slope in the strain, with the atoms' chemical potentials fixed. The relaxation volume is that energy's slope in the pressure, where 1 Å³ is 6.24 meV/GPa. It's the crystal's change of volume at a fixed number of sites. An atom's listed neighbours are only its nearest, and may leave out bonds that are over about a tenth longer. Under biaxial strain the crystal is a film on the named plane with a free face, and under uniaxial stress a bar along the named direction with free sides, both by linear elasticity. Slopes are for the printed orientation under each equivalent plane or direction. The series takes at each sign the one that lowers the energy most, as if the defect could turn. The values hold only for the printed form and its copies under the host's symmetry. Any form on an unlike site or along an unlike bond (basal instead of along c, or the reverse) wasn't strained, though it can lie close in energy and have slopes of the other sign.", "notes": [], "host_crystal": {"space_group": "P6_3mc", "a_b_c_Å": {"HSE06": [3.249, 3.249, 5.221], "DD-r²SCAN": [3.226, 3.226, 5.176], "r²SCAN": [3.236, 3.236, 5.211]}, "volume_per_atom_Å3": {"HSE06": 11.94, "DD-r²SCAN": 11.66, "r²SCAN": 11.81}, "bulk_modulus_GPa": {"HSE06": 145, "DD-r²SCAN": 158, "r²SCAN": 150}, "elastic_constants_in_HSE06_GPa": {"C11": 213, "C12": 121, "C13": 105, "C33": 219, "C44": 43, "C66": 46}, "band_gap_eV": {"HSE06": 2.52, "DD-r²SCAN": 3.41, "r²SCAN": 1.26}, "gap_under_pressure_meV_per_GPa": {"HSE06": 16.1, "DD-r²SCAN": 15.4, "r²SCAN": 10.3}}, "states": [{"charge": 0, "net_spin_μB": 0, "structure_in_HSE06": {"point_group_within_0.1_Å": "m", "in_words": "One H lies between the sites, with 1 O at 0.97 Å. One Na has 4 O at 2.18 to 2.32 Å, and lies on a site of Zn, which in the perfect crystal has 4 neighbours at a mean 1.98 Å. The host's other largest moves are O by 0.47 Å.", "nearest_atoms_Å": ["H 1.36 0.79 -0.48", "Na -1.36 -0.79 0.48", "O 0.55 0.32 -0.23", "O -1.44 -2.88 -0.14", "O -3.21 0.19 -0.14", "O -1.43 -0.83 2.69"]}, "Bader_charges_and_volumes_in_HSE06": "H +0.57 e and 1.8 Å³; Na +0.87 e and 8.2 Å³; the perfect host's O -1.31 e and 13.4 Å³; the perfect host's Zn +1.31 e and 10.4 Å³", "elastic_dipole_eV": {"HSE06": [8.3, 8.8, 8.5, 0.1, 0.2, -0.5], "DD-r²SCAN": [8.6, 9.1, 8.6, 0.1, 0.1, -0.4], "r²SCAN": [8.3, 8.7, 8.3, 0.1, 0.1, -0.3]}, "relaxation_volume_Å3": {"HSE06": 9.4, "DD-r²SCAN": 8.9, "r²SCAN": 9.0}, "slopes_of_the_formation_energy": {"meV_per_%_of_biaxial_strain": {"(0 0 1)": {"HSE06": -89, "DD-r²SCAN": -89, "r²SCAN": -85}}, "meV_per_%_of_strain_under_uniaxial_stress": {"[1 0 0], [1 1 0]": {"HSE06": -21, "DD-r²SCAN": -21, "r²SCAN": -20}, "[0 1 0]": {"HSE06": -33, "DD-r²SCAN": -31, "r²SCAN": -28}}}}], "agreement_of_the_methods": "Each of the defect's volumes and slopes has 3 methods. Of the 4 that aren't close to zero, they agree on every sign, and their range is a median 6% of the largest size.", "series_in_HSE06": {"hydrostatic_pressure": {"volume_change_%": [-1.5, 0.0, 1.5], "pressure_GPa": [2.25, 0.0, -2.1], "band_gap_eV": [2.559, 2.524, 2.489], "charge_0": {"change_in_formation_energy_meV": [127, 0, -129], "mean_distance_from_H_to_its_1_nearest_O_Å": [0.968, 0.968, 0.968], "mean_distance_from_Na_to_its_4_nearest_O_Å": [2.206, 2.224, 2.243]}}, "biaxial_strain_on_(0 0 1)": {"strain_%": [-2.0, -1.0, 0.0, 1.0, 2.0], "stress_GPa": [-4.88, -2.39, 0.0, 2.27, 4.43], "volume_change_per_unit_strain": 1.04, "band_gap_eV": [2.508, 2.519, 2.524, 2.523, 2.516], "charge_0": {"change_in_formation_energy_meV": [157, 84, 0, -94, -198], "mean_distance_from_H_to_its_1_nearest_O_Å": [0.969, 0.968, 0.968, 0.968, 0.968], "mean_distance_from_Na_to_its_4_nearest_O_Å": [2.194, 2.208, 2.224, 2.242, 2.26]}}, "uniaxial_stress_along_[1 0 0]_unless_another_is_named": {"strain_%": [-1.0, 0.0, 1.0], "stress_GPa": [-1.33, 0.0, 1.3], "volume_change_per_unit_strain": 0.29, "band_gap_eV": [2.506, 2.524, 2.507], "charge_0": {"direction": ["[1 0 0]", null, "[0 1 0]"], "change_in_formation_energy_meV": [19, 0, -35], "mean_distance_from_H_to_its_1_nearest_O_Å": [0.968, 0.968, 0.968], "mean_distance_from_Na_to_its_4_nearest_O_Å": [2.219, 2.224, 2.227]}}}, "run_times": ["HSE06 relaxation and search for lower states of the perfect supercell, in the DFT code (140 atoms): 24 s on one H200.", "HSE06 relaxation and search for lower states, in the DFT code (141 atoms): 1,153 s on 16 vCPUs (AMD EPYC 9755).", "HSE06 relaxations and searches for lower states under strain of the perfect supercell, in the DFT code (140 atoms): 40 s on one H100.", "HSE06 relaxations and searches for lower states under strain of the perfect supercell, in the DFT code, 2 runs (140 atoms): 40 to 72 s each on one H200.", "HSE06 relaxations and searches for lower states under strain of the perfect supercell, in the DFT code (140 atoms): 3,329 s on 16 vCPUs (Intel Xeon).", "HSE06 relaxations and searches for lower states under strain, in the DFT code (141 atoms): 5,080 s on 16 vCPUs (AMD EPYC).", "DD-r²SCAN relaxation and search for lower states of the perfect supercell, in the DFT code (140 atoms): 31 s on one H200.", "DD-r²SCAN relaxation and search for lower states, in the DFT code (141 atoms): 1,190 s on 16 vCPUs (AMD EPYC).", "r²SCAN relaxation and search for lower states of the perfect supercell, in the DFT code (140 atoms): 112 s on 8 vCPUs (AMD EPYC).", "r²SCAN relaxation and search for lower states, in the DFT code (141 atoms): 129 s on 8 vCPUs (Intel Xeon)."]}